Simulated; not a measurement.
{"material": "amorphous Ge₄₀Si₂₀Se₃₁.₂S₈.₈", "family": "chalcogenide glasses", "design": {"Ge": 40, "As": 0, "Sb": 0, "Si": 20, "Ga": 0, "chalcogens": {"Se": 78, "S": 22}}, "nominal_atomic_percent": {"Ge": 40, "Si": 20, "Se": 31.2, "S": 8.8}, "method": "One small cell of this glass, which a learned potential quenched from the melt. r²SCAN-D3 in the DFT code relaxed the atoms without spin, in a cell whose volume the potential had set, and HSE06 was run on the result. A gap lies between a cell's highest filled and lowest empty levels at Γ. The gap without tail states leaves about four orbitals per hundred atoms out of each band. The formation energy is from the elements' crystals, with no correction. The quench is many orders of magnitude faster than any real melt's, and the glass has no hydrogen or pores, so a deposited film may be denser or lighter. This composition may crystallise or unmix when it is really melted. In tests r²SCAN-D3 lowered the potential's resting cells by 20 to 75 meV/atom, so the potential's structures are approximate.", "check_against_measurements": "None of these values has been checked against measurements.", "atoms_in_the_cell": {"Ge": 32, "S": 7, "Se": 25, "Si": 16}, "shows_crystalline_order": false, "formation_energy_ev_per_atom": -0.114, "r2scan_gap_ev": 0.521, "r2scan_gap_without_tail_states_ev": 1.299, "hse06_gap_ev": 0.756, "hse06_gap_without_tail_states_ev": 1.645, "relaxation": {"converged": true, "steps": 9, "energy_change_ev": -1.61, "largest_force_left_ev_per_angstrom": 0.042}, "structure_from_the_learned_potential": {"cubic_cell_side_angstrom": 12.82, "positions_angstrom": {"Ge": [[11.751, 12.227, 5.049], [6.789, 0.336, 2.697], [3.457, 2.125, 12.253], [7.036, 1.42, 11.172], [3.308, 7.388, 3.346], [6.021, 5.312, 10.896], [11.086, 6.626, 9.328], [3.455, 2.634, 6.039], [3.95, 6.017, 1.29], [1.231, 10.533, 5.741], [8.925, 0.932, 9.536], [2.275, 2.451, 8.325], [1.07, 8.819, 12.461], [4.371, 3.485, 1.329], [1.505, 10.289, 1.522], [3.585, 3.457, 10.217], [5.061, 0.302, 12.02], [9.094, 12.538, 5.637], [3.142, 2.796, 3.382], [1.469, 9.051, 3.648], [11.731, 0.101, 2.638], [12.384, 2.273, 10.885], [2.841, 7.113, 12.144], [4.814, 12.378, 1.509], [8.306, 12.005, 7.933], [4.699, 0.45, 6.139], [2.905, 0.417, 2.804], [10.174, 7.239, 7.02], [1.37, 0.801, 12.069], [6.192, 3.181, 9.572], [8.646, 3.326, 8.865], [6.882, 0.815, 5.047]], "S": [[11.941, 4.766, 5.242], [8.187, 8.216, 7.892], [2.956, 9.766, 7.212], [9.709, 9.9, 10.544], [2.552, 5.938, 4.93], [6.011, 6.904, 0.899], [8.683, 10.55, 4.484]], "Se": [[11.695, 7.87, 12.703], [0.177, 1.454, 5.586], [11.281, 9.488, 7.255], [1.379, 0.179, 8.395], [5.351, 4.128, 6.511], [5.535, 12.579, 8.382], [4.054, 10.047, 1.178], [9.06, 3.704, 6.523], [3.274, 11.768, 4.767], [12.777, 3.422, 8.538], [10.909, 0.374, 10.648], [7.687, 9.704, 1.151], [5.2, 6.582, 8.97], [8.261, 6.246, 11.403], [10.258, 11.678, 1.262], [12.489, 7.513, 3.262], [0.976, 3.843, 2.507], [1.485, 6.725, 7.834], [11.106, 3.986, 12.015], [5.491, 9.737, 10.6], [7.359, 4.216, 3.348], [10.594, 2.249, 2.803], [8.125, 2.579, 0.154], [1.692, 5.127, 11.274], [5.422, 8.232, 4.167]], "Si": [[4.346, 11.701, 10.227], [1.015, 12.644, 1.448], [4.012, 8.034, 10.216], [8.407, 11.37, 2.546], [11.446, 8.65, 10.567], [12.266, 3.001, 4.1], [5.846, 8.712, 1.998], [0.379, 5.527, 9.398], [7.123, 3.176, 5.388], [9.782, 4.907, 10.371], [0.713, 9.852, 10.323], [9.353, 9.876, 8.428], [2.168, 8.696, 8.859], [1.925, 11.929, 10.357], [0.641, 5.634, 4.048], [6.601, 2.608, 1.85]]}}, "structure_relaxed_by_dft": {"cubic_cell_side_angstrom": 12.82, "positions_angstrom": {"Ge": [[11.606, 12.207, 5.346], [6.677, 0.406, 2.72], [3.47, 2.177, 12.108], [7.076, 1.408, 11.237], [3.418, 7.369, 3.34], [6.085, 5.244, 11.18], [11.012, 6.647, 9.262], [3.259, 2.778, 5.99], [4.03, 6.059, 1.194], [1.394, 10.618, 5.621], [8.864, 0.895, 9.565], [2.272, 2.411, 8.324], [1.09, 8.747, 12.429], [4.42, 3.512, 1.152], [1.622, 10.212, 1.49], [3.643, 3.522, 10.104], [5.03, 0.293, 11.961], [8.876, 12.674, 5.739], [3.432, 2.949, 3.396], [1.598, 9.017, 3.629], [11.692, 12.714, 2.792], [12.26, 2.092, 10.909], [2.845, 7.065, 12.077], [4.744, 12.463, 1.48], [8.148, 11.938, 7.977], [4.486, 0.573, 6.163], [2.853, 0.571, 2.753], [10.427, 7.476, 6.877], [1.394, 0.805, 12.071], [6.258, 3.272, 9.793], [8.52, 3.271, 8.791], [6.69, 0.884, 5.1]], "S": [[12.202, 4.634, 5.348], [8.259, 8.097, 7.675], [2.911, 9.615, 7.101], [9.487, 9.805, 10.62], [2.76, 5.941, 4.973], [6.022, 7.062, 0.909], [8.671, 10.714, 4.477]], "Se": [[11.68, 8.017, 0.007], [0.528, 1.232, 5.323], [11.232, 9.876, 7.466], [1.367, 0.112, 8.309], [5.276, 4.128, 6.555], [5.39, 12.633, 8.365], [4.105, 10.126, 1.03], [8.953, 3.813, 6.485], [3.475, 11.772, 4.602], [12.776, 3.329, 8.706], [10.986, 0.172, 10.428], [7.661, 9.777, 1.225], [5.239, 6.422, 9.153], [8.321, 6.169, 11.528], [10.168, 11.902, 1.17], [12.593, 7.451, 3.374], [1.164, 3.843, 2.595], [1.472, 6.56, 7.828], [11.098, 3.893, 11.91], [5.409, 9.707, 10.472], [7.402, 4.242, 3.326], [10.751, 2.173, 2.861], [8.232, 2.539, 0.185], [1.71, 5.052, 11.301], [5.432, 8.365, 4.25]], "Si": [[4.228, 11.641, 10.234], [0.973, 12.576, 1.486], [3.952, 7.971, 10.101], [8.385, 11.513, 2.539], [11.302, 8.654, 10.64], [12.446, 2.884, 4.127], [5.832, 8.796, 2.088], [0.295, 5.54, 9.492], [6.99, 3.225, 5.378], [9.701, 4.896, 10.287], [0.644, 9.733, 10.263], [9.185, 9.78, 8.489], [2.089, 8.584, 8.763], [1.796, 11.893, 10.29], [0.835, 5.628, 4.153], [6.648, 2.689, 1.798]]}}, "run_times": ["a learned potential's quench at 0.5 K/ps in LAMMPS, 4 melts to a run, 4 runs (400 to 401 atoms): 5,323 to 5,681 s each on 4 vCPUs (Intel Xeon).", "a learned potential's quench of 6 small cells in LAMMPS (80 atoms): 245 s on 4 vCPUs (AMD EPYC).", "r²SCAN-D3 relaxation, 6 runs (80 atoms): 57 to 223 s each on 16 vCPUs (AMD EPYC, Intel Xeon).", "r²SCAN-D3 single point, 6 runs (80 atoms): 8 to 14 s each on 16 vCPUs (AMD EPYC).", "HSE06 single point, 6 runs (80 atoms): 30 to 41 s each on 16 vCPUs (AMD EPYC, Intel Xeon)."]}